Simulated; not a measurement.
{"series": "Thermal ALD on Ir(211) from Ir(EtCp)(chd)", "what_changes": "the co-reactant", "about": "These values are gathered from the members' own records, and the series may have further members that aren't given here. A pair of members is compared in the methods that have both. The methods disagree on it if two put it in opposite orders, each by more than any stated margin, and it's otherwise too close to tell if one is within that margin. Signs are counted likewise. A percentage is null where the mean size is within the margin. Agreement between methods doesn't show that they're right.", "quantities": [{"quantity": "the lowest temperature at which the film grows, limited or not, in K", "methods_and_checks": ["Our own mean-field simulations of thermal ALD on one face of the film, every 25 °C from 50 to 650 °C, with rate constants from plane-wave DFT: rev-vdW-DF2's structures and vibrations, and each functional's single points. Doses are 10 Pa of the precursor for 2 s and 100 Pa of each co-reactant for 10 s. optB88-vdW is close kin to rev-vdW-DF2, and RPBE has no dispersion, which can give a molecule a false barrier to landing. The model has only the film's own surface and buries free carbon only where a quantity says so, so it can miss the decomposition that ends a real window. It assumes that by-products never return, so that an uphill cycle can run, that a dose of Si or B limits itself, and that just one layer of a compound film can react in a cycle, and mixes freely. It also assumes that H and a co-reactant's own species don't crowd the precursor's, though in DFT's layers they do. Many windows rest on that, so a note gives rev-vdW-DF2's value with shared crowding where it differs. Each cycle has its own list of steps, whose choice can change a carbon-bearing precursor's growth hundreds of times, and decide whether there is any. A full layer can jam, since a step's products need their whole size in it, which can give a false lack of growth. Growth can be very sensitive to those sizes: making one residue 7% smaller cut one cycle's a hundredfold, and giving fragments that differ only in H their own sizes, in place of one, moved some onsets by over 200 K, in several functionals alike. Growth counts as the film's where it's near its composition, the precursor doesn't go on depositing with its residues, and no one foreign solid stays favoured, with over one atom a nm² of its foreign elements on the face, through all the doses (in unlimited growth, the precursor's) of the last cycle, or of most of the last ones where they swing. One usually is after some dose, so a real film may be impure. Growth doesn't count as self-limited where a longer dose of the precursor, or of a co-reactant with Al or Zn, was found to raise the deposit steeply, to several layers. All four functionals put every checked deposition from a halide, a carbonyl or RuO4 too far uphill, by about half of its enthalpy's mean size, so a lack of growth, or etching, may be false even where they agree. This model missed our pass mark against published processes (70% of each outcome right, and temperatures within 50 K, better than guessing their median and 75% in order). So did an earlier version, whose cases guided its changes. It ran at its own doses, on flat faces, and is fitted to no case, but wasn't built blind to any. Growth counted, self-limited or not, at any temperature that the paper tried, unless one foreign solid stayed favoured. The figures are rev-vdW-DF2's. Its new cases are too few for a pass. Of 6 processes that grew the metal, it grew it in 3, but all of those are just old cases with one more dose. In 6 that grew an oxide or a nitride, it grew no metal, but nothing else either. For 7 precursors, its temperatures of decomposition were a mean 219 K from the published ones (42% of the absolute temperature; +162 K with its sign), or 120 K (23%; +40 K) if their carbon can become graphite, against 85 K for guessing their median. Many of the published ones are only upper bounds, and one is disputed. On the old cases, which are no test of the changes, it grew the metal in 19 of the 24 that did (RPBE in 4, and rev-vdW-DF2 in 2 if every adsorbate crowds every other), and wrongly in 3 of the 11 that didn't. It was off by 78 K (16%; +58 K) in 18 lowest reported temperatures of growth, against 47 K for guessing, and by 267 K (50%; +255 K) in 8 of decomposition, or 126 K (24%; +37 K) with graphite, against 86 K. Temperatures outside 50 to 650 °C count as those ends, and without graphite 9 of the 15 precursors didn't decompose below 650 °C. Most of the processes that grew the metal burn the ligands of Ru, Rh or Ir, and none confirms the model's growth from a chloride, or of a silicide or an aluminide. The model also missed our pass mark on published processes for Co, Cu, Ni, Pt, W and four nitrides, with no silicide or aluminide among them. They were listed beforehand, but the model was then changed after runs on closely related cycles, and a few weren't calculated. In rev-vdW-DF2 it grew the metal in 13 of 15 that did (7 if every adsorbate crowds every other, and 4 in RPBE), though two of those were only a Cu precursor's own decomposition. The count stayed at 13 until more of nitrogen's steps were added, which made it 14, but that came after these results had been seen, so the gain is no test. It grew the metal in just 2 of 12 more that had been set aside as poorer tests. It grew a conducting nitride in 2 of 10 that did, and only from 450 °C. Of 28 that gave an oxide, another nitride or nothing, it wrongly grew the conductor in 11 (4 with that crowding), and nothing in 14. With O₂ or O₃ as the only co-reactant, all 12 processes of Co, Cu, Ni and W really gave oxides, but it gave the metal in 7. It was off by a mean 122 K (23% of the absolute temperature; +89 K with its sign) in 11 lowest reported temperatures of growth, most of all on the nitrides, against 79 K for guessing their median. In 11 temperatures of decomposition, many only bounds and none on Cu or Ni, it was off by 264 K (51%; +264 K), or 135 K (26%; +84 K) with graphite, against 66 K. Those figures count as 650 °C the 2 that didn't grow below that, and the 7 that didn't decompose (1 with graphite)."], "members": [{"member": "CH3OH", "note": "None up to 923 K in rev-vdW-DF2, r²SCAN+rVV10, optB88-vdW and RPBE. The cycles already deposit from 648 K in rev-vdW-DF2 (solid C), 748 K in r²SCAN+rVV10 (solid C), 323 K in optB88-vdW (solid C) and 398 K in RPBE (solid C), and only the favouring of that solid keeps this from counting. How much of it would form wasn't calculated. At 575 °C in r²SCAN+rVV10 the deposit rises in step with the precursor's dose, though the precursor alone deposits almost nothing. That run has only the shared steps, and may crowd the precursor's own O, N or Si differently, so either result may be false. In the model all sites are alike, and each fragment and top has the best place that was found, so on this face every site can act as the step's edge, and the terraces have no paths of their own. As the precursor lands, a ligand already lets go of much of its hold on the metal, so its binding includes that, and its first barriers aren't those of the whole molecule. Whether a search finds such a form is partly chance, and can make similar precursors' binding differ by over 2 eV. The precursor's carbon has no sink in the model's main runs, so any that stays shuts the face, and limits the growth by assumption. A lack of deposition by the precursor alone, or a window's upper end, is therefore no sign that it's stable. In the other limit, if its carbon can also become graphite with no barrier, which may be too easy, the precursor alone first goes on depositing at 50 °C in rev-vdW-DF2. Only bare C atoms and chains become graphite, so any other fragments can jam the face, and delay that by over 100 K. Growth counts as self-limited at 575 and 625 to 650 °C in rev-vdW-DF2; 500 and 600 to 650 °C in r²SCAN+rVV10; 450 °C in optB88-vdW; 575 to 650 °C in RPBE, though it's unlimited at a lower temperature. Only thresholds tell the two apart, so it may still rise in step with the dose. "}, {"member": "H2", "note": "Perhaps lower in r²SCAN+rVV10. With shared crowding, 348 K. The cycles already deposit from 323 K in rev-vdW-DF2 (solid C) and 323 K in optB88-vdW (solid C), and only the favouring of that solid keeps this from counting. How much of it would form wasn't calculated. At 250 °C rev-vdW-DF2 favours solid C after Ir(EtCp)(chd), by 0.80 eV an atom. The model keeps such atoms on top, for another dose to remove, so a real film may be less pure, or that solid. At 525 to 575 °C in rev-vdW-DF2 the deposit rises in step with the precursor's dose, though the precursor alone deposits almost nothing. That run has only the shared steps, and may crowd the precursor's own O, N or Si differently, so either result may be false. In the model all sites are alike, and each fragment and top has the best place that was found, so on this face every site can act as the step's edge, and the terraces have no paths of their own. As the precursor lands, a ligand already lets go of much of its hold on the metal, so its binding includes that, and its first barriers aren't those of the whole molecule. Whether a search finds such a form is partly chance, and can make similar precursors' binding differ by over 2 eV. The precursor's carbon has no sink in the model's main runs, so any that stays shuts the face, and limits the growth by assumption. A lack of deposition by the precursor alone, or a window's upper end, is therefore no sign that it's stable. In the other limit, if its carbon can also become graphite with no barrier, which may be too easy, the precursor alone first goes on depositing at 50 °C in rev-vdW-DF2. Only bare C atoms and chains become graphite, so any other fragments can jam the face, and delay that by over 100 K. Growth counts as self-limited at 75 to 500 °C in rev-vdW-DF2; 175 to 400 °C in optB88-vdW; 450 to 650 °C in RPBE, though it's unlimited at a lower temperature. Only thresholds tell the two apart, so it may still rise in step with the dose. ", "rev-vdW-DF2": 373.0, "r²SCAN+rVV10": 323.0, "optB88-vdW": 498.0, "RPBE": 398.0}, {"member": "H2O", "note": "With shared crowding, 573 K. The cycles already deposit from 323 K in optB88-vdW (solid C) and 398 K in RPBE (solid C), and only the favouring of that solid keeps this from counting. How much of it would form wasn't calculated. At 400 °C rev-vdW-DF2 favours solid C after Ir(EtCp)(chd), by 0.76 eV an atom. The model keeps such atoms on top, for another dose to remove, so a real film may be less pure, or that solid. In the model all sites are alike, and each fragment and top has the best place that was found, so on this face every site can act as the step's edge, and the terraces have no paths of their own. As the precursor lands, a ligand already lets go of much of its hold on the metal, so its binding includes that, and its first barriers aren't those of the whole molecule. Whether a search finds such a form is partly chance, and can make similar precursors' binding differ by over 2 eV. The precursor's carbon has no sink in the model's main runs, so any that stays shuts the face, and limits the growth by assumption. A lack of deposition by the precursor alone, or a window's upper end, is therefore no sign that it's stable. In the other limit, if its carbon can also become graphite with no barrier, which may be too easy, the precursor alone first goes on depositing at 50 °C in rev-vdW-DF2. Only bare C atoms and chains become graphite, so any other fragments can jam the face, and delay that by over 100 K. Growth counts as self-limited at 400 to 425 and 575 to 650 °C in rev-vdW-DF2; 175 to 300 °C in optB88-vdW; 325 to 350 and 575 to 650 °C in RPBE, though it's unlimited at a lower temperature. Only thresholds tell the two apart, so it may still rise in step with the dose. At 175 °C in optB88-vdW the cycles don't settle, but swing, and their mean is given. Such swings need the model's uniform layer, and may not be real.", "rev-vdW-DF2": 623.0, "optB88-vdW": 523.0, "RPBE": 423.0}, {"member": "HCOOH", "note": "None up to 923 K in optB88-vdW. With shared crowding, none. The cycles already deposit from 323 K in rev-vdW-DF2 (solid C), 723 K in r²SCAN+rVV10 (solid C) and 323 K in optB88-vdW (solid C), and only the favouring of that solid keeps this from counting. How much of it would form wasn't calculated. At 550 to 600 °C in rev-vdW-DF2 the deposit rises in step with the precursor's dose, though the precursor alone deposits almost nothing. That run has only the shared steps, and may crowd the precursor's own O, N or Si differently, so either result may be false. In the model all sites are alike, and each fragment and top has the best place that was found, so on this face every site can act as the step's edge, and the terraces have no paths of their own. As the precursor lands, a ligand already lets go of much of its hold on the metal, so its binding includes that, and its first barriers aren't those of the whole molecule. Whether a search finds such a form is partly chance, and can make similar precursors' binding differ by over 2 eV. The precursor's carbon has no sink in the model's main runs, so any that stays shuts the face, and limits the growth by assumption. A lack of deposition by the precursor alone, or a window's upper end, is therefore no sign that it's stable. In the other limit, if its carbon can also become graphite with no barrier, which may be too easy, the precursor alone first goes on depositing at 50 °C in rev-vdW-DF2. Only bare C atoms and chains become graphite, so any other fragments can jam the face, and delay that by over 100 K. Growth counts as self-limited at 75, 350 to 375 and 450 to 525 °C in rev-vdW-DF2; 150 to 200 °C in optB88-vdW; 325 to 350, 450 and 500 to 650 °C in RPBE, though it's unlimited at a lower temperature. Only thresholds tell the two apart, so it may still rise in step with the dose. ", "rev-vdW-DF2": 723.0, "r²SCAN+rVV10": 748.0, "RPBE": 398.0}, {"member": "N2H4", "note": "With shared crowding, none. The cycles already deposit from 323 K in rev-vdW-DF2 (solid C), 648 K in r²SCAN+rVV10 (solid C) and 323 K in optB88-vdW (solid C), and only the favouring of that solid keeps this from counting. How much of it would form wasn't calculated. At 400 °C rev-vdW-DF2 favours solid C after Ir(EtCp)(chd), by 0.82 eV an atom. The model keeps such atoms on top, for another dose to remove, so a real film may be less pure, or that solid. At 525 to 575 °C in rev-vdW-DF2 the deposit rises in step with the precursor's dose, though the precursor alone deposits almost nothing. That run has only the shared steps, and may crowd the precursor's own O, N or Si differently, so either result may be false. In the model all sites are alike, and each fragment and top has the best place that was found, so on this face every site can act as the step's edge, and the terraces have no paths of their own. As the precursor lands, a ligand already lets go of much of its hold on the metal, so its binding includes that, and its first barriers aren't those of the whole molecule. Whether a search finds such a form is partly chance, and can make similar precursors' binding differ by over 2 eV. The precursor's carbon has no sink in the model's main runs, so any that stays shuts the face, and limits the growth by assumption. A lack of deposition by the precursor alone, or a window's upper end, is therefore no sign that it's stable. In the other limit, if its carbon can also become graphite with no barrier, which may be too easy, the precursor alone first goes on depositing at 50 °C in rev-vdW-DF2. Only bare C atoms and chains become graphite, so any other fragments can jam the face, and delay that by over 100 K. Growth counts as self-limited at 200 to 500 °C in rev-vdW-DF2; 150 to 400 °C in optB88-vdW; 325 to 350 and 475 to 650 °C in RPBE, though it's unlimited at a lower temperature. Only thresholds tell the two apart, so it may still rise in step with the dose.", "rev-vdW-DF2": 648.0, "r²SCAN+rVV10": 673.0, "optB88-vdW": 673.0, "RPBE": 398.0}, {"member": "NH3", "note": "None up to 923 K in optB88-vdW. With shared crowding, none. The cycles already deposit from 523 K in rev-vdW-DF2 (solid C), 648 K in r²SCAN+rVV10 (solid C) and 323 K in optB88-vdW (solid C), and only the favouring of that solid keeps this from counting. How much of it would form wasn't calculated. At 400 °C rev-vdW-DF2 favours solid C after Ir(EtCp)(chd), by 0.79 eV an atom. The model keeps such atoms on top, for another dose to remove, so a real film may be less pure, or that solid. At 525 to 575 °C in rev-vdW-DF2 the deposit rises in step with the precursor's dose, though the precursor alone deposits almost nothing. That run has only the shared steps, and may crowd the precursor's own O, N or Si differently, so either result may be false. In the model all sites are alike, and each fragment and top has the best place that was found, so on this face every site can act as the step's edge, and the terraces have no paths of their own. As the precursor lands, a ligand already lets go of much of its hold on the metal, so its binding includes that, and its first barriers aren't those of the whole molecule. Whether a search finds such a form is partly chance, and can make similar precursors' binding differ by over 2 eV. The precursor's carbon has no sink in the model's main runs, so any that stays shuts the face, and limits the growth by assumption. A lack of deposition by the precursor alone, or a window's upper end, is therefore no sign that it's stable. In the other limit, if its carbon can also become graphite with no barrier, which may be too easy, the precursor alone first goes on depositing at 50 °C in rev-vdW-DF2. Only bare C atoms and chains become graphite, so any other fragments can jam the face, and delay that by over 100 K. Growth counts as self-limited at 150 to 350 °C in optB88-vdW; 325 to 350 and 475 to 650 °C in RPBE, though it's unlimited at a lower temperature. Only thresholds tell the two apart, so it may still rise in step with the dose.", "rev-vdW-DF2": 673.0, "RPBE": 398.0}, {"member": "O2", "note": "None up to 923 K in optB88-vdW. With shared crowding, none. The cycles already deposit from 648 K in r²SCAN+rVV10 (solid IrO2) and 323 K in optB88-vdW (solid C), and only the favouring of that solid keeps this from counting. How much of it would form wasn't calculated. At 425 °C rev-vdW-DF2 favours solid C after Ir(EtCp)(chd), by 0.74 eV an atom; and IrO2 after O2, by 0.32 eV an atom. The model keeps such atoms on top, for another dose to remove, so a real film may be less pure, or that solid. In the model all sites are alike, and each fragment and top has the best place that was found, so on this face every site can act as the step's edge, and the terraces have no paths of their own. As the precursor lands, a ligand already lets go of much of its hold on the metal, so its binding includes that, and its first barriers aren't those of the whole molecule. Whether a search finds such a form is partly chance, and can make similar precursors' binding differ by over 2 eV. The precursor's carbon has no sink in the model's main runs, so any that stays shuts the face, and limits the growth by assumption. A lack of deposition by the precursor alone, or a window's upper end, is therefore no sign that it's stable. In the other limit, if its carbon can also become graphite with no barrier, which may be too easy, the precursor alone first goes on depositing at 50 °C in rev-vdW-DF2. Only bare C atoms and chains become graphite, so any other fragments can jam the face, and delay that by over 100 K. IrO2 or IrO3 leaves as fast as its vapour pressure in the model allows at 325 to 650 °C in rev-vdW-DF2; 500 to 650 °C in r²SCAN+rVV10; 325 to 650 °C in optB88-vdW. That rate is an upper bound, and the pressure can be several powers of ten off, so any etching, onset or end of growth there is unsure. Growth counts as self-limited at 175 to 300 °C in optB88-vdW, though it's unlimited at a lower temperature. Only thresholds tell the two apart, so it may still rise in step with the dose. Up to 400 °C the film is etched as IrO3 in only some functionals (375 to 400 °C in rev-vdW-DF2; 400 °C in optB88-vdW; 225 to 400 °C in RPBE), so that may be their error. At 225 °C that gas's vapour pressure is about 1e-9 Pa in rev-vdW-DF2, 1e-16 Pa in r²SCAN+rVV10, 1e-10 Pa in optB88-vdW and 1e5 Pa in RPBE. In rev-vdW-DF2 at 125 to 475 °C the cycles leave over 1.5 units of adsorbed oxide on each nm². It's crowded by its footprint, a rough rule on which the growth can depend strongly.", "r²SCAN+rVV10": 673.0, "RPBE": 373.0}, {"member": "O2 and then H2", "note": "Perhaps lower in r²SCAN+rVV10. With shared crowding, 498 K. The cycles already deposit from 323 K in rev-vdW-DF2 (solid C) and 323 K in optB88-vdW (solid C), and only the favouring of that solid keeps this from counting. How much of it would form wasn't calculated. At 275 °C rev-vdW-DF2 favours solid C after Ir(EtCp)(chd), by 0.83 eV an atom; and IrO2 after O2, by 0.44 eV an atom. The model keeps such atoms on top, for another dose to remove, so a real film may be less pure, or that solid. At 575 °C in r²SCAN+rVV10; 150 °C in optB88-vdW the deposit rises in step with the precursor's dose, though the precursor alone deposits almost nothing. That run has only the shared steps, and may crowd the precursor's own O, N or Si differently, so either result may be false. In the model all sites are alike, and each fragment and top has the best place that was found, so on this face every site can act as the step's edge, and the terraces have no paths of their own. As the precursor lands, a ligand already lets go of much of its hold on the metal, so its binding includes that, and its first barriers aren't those of the whole molecule. Whether a search finds such a form is partly chance, and can make similar precursors' binding differ by over 2 eV. The precursor's carbon has no sink in the model's main runs, so any that stays shuts the face, and limits the growth by assumption. A lack of deposition by the precursor alone, or a window's upper end, is therefore no sign that it's stable. In the other limit, if its carbon can also become graphite with no barrier, which may be too easy, the precursor alone first goes on depositing at 50 °C in rev-vdW-DF2. Only bare C atoms and chains become graphite, so any other fragments can jam the face, and delay that by over 100 K. IrO2 or IrO3 leaves as fast as its vapour pressure in the model allows at 325 to 650 °C in rev-vdW-DF2; 500 to 650 °C in r²SCAN+rVV10; 325 to 650 °C in optB88-vdW. That rate is an upper bound, and the pressure can be several powers of ten off, so any etching, onset or end of growth there is unsure. Growth counts as self-limited at 75 and 175 to 375 °C in rev-vdW-DF2; 175 to 400 °C in optB88-vdW, though it's unlimited at a lower temperature. Only thresholds tell the two apart, so it may still rise in step with the dose. Up to 400 °C the film is etched as IrO3 in only some functionals (400 °C in rev-vdW-DF2; 225 to 400 °C in RPBE), so that may be their error. At 225 °C that gas's vapour pressure is about 1e-9 Pa in rev-vdW-DF2, 1e-16 Pa in r²SCAN+rVV10, 1e-10 Pa in optB88-vdW and 1e5 Pa in RPBE.", "rev-vdW-DF2": 448.0, "r²SCAN+rVV10": 323.0, "optB88-vdW": 423.0, "RPBE": 348.0}, {"member": "O3", "note": "None up to 923 K in optB88-vdW and RPBE. With shared crowding, none. The cycles already deposit from 623 K in rev-vdW-DF2 (solid IrO2), 648 K in r²SCAN+rVV10 (solid IrO2) and 448 K in optB88-vdW (solid IrO2), and only the favouring of that solid keeps this from counting. How much of it would form wasn't calculated. In the model all sites are alike, and each fragment and top has the best place that was found, so on this face every site can act as the step's edge, and the terraces have no paths of their own. As the precursor lands, a ligand already lets go of much of its hold on the metal, so its binding includes that, and its first barriers aren't those of the whole molecule. Whether a search finds such a form is partly chance, and can make similar precursors' binding differ by over 2 eV. The precursor's carbon has no sink in the model's main runs, so any that stays shuts the face, and limits the growth by assumption. A lack of deposition by the precursor alone, or a window's upper end, is therefore no sign that it's stable. In the other limit, if its carbon can also become graphite with no barrier, which may be too easy, the precursor alone first goes on depositing at 50 °C in rev-vdW-DF2. Only bare C atoms and chains become graphite, so any other fragments can jam the face, and delay that by over 100 K. IrO2 or IrO3 leaves as fast as its vapour pressure in the model allows at 325 and 400 to 650 °C in rev-vdW-DF2; 500 to 650 °C in r²SCAN+rVV10; 325 to 650 °C in optB88-vdW; 75 °C in RPBE. That rate is an upper bound, and the pressure can be several powers of ten off, so any etching, onset or end of growth there is unsure. At 200 °C in optB88-vdW the cycles don't settle, but swing, and their mean is given. Such swings need the model's uniform layer, and may not be real. Up to 400 °C the film is etched as IrO3 in only some functionals (400 °C in rev-vdW-DF2; 400 °C in optB88-vdW; 50 to 400 °C in RPBE), so that may be their error. At 50 °C that gas's vapour pressure is about 1e-21 Pa in rev-vdW-DF2, 1e-30 Pa in r²SCAN+rVV10, 1e-22 Pa in optB88-vdW and 1e2 Pa in RPBE. In rev-vdW-DF2 at 50 to 100 and 175 to 475 °C the cycles leave over 1.5 units of adsorbed oxide on each nm². It's crowded by its footprint, a rough rule on which the growth can depend strongly. Near or below the simulated amounts of O*, DFT's layers rebuild the face or react, so their saturation is unsure, and a real face may go on reacting.", "r²SCAN+rVV10": 673.0}, {"member": "O3 and then H2", "note": "Perhaps lower in RPBE. With shared crowding, 498 K. The cycles already deposit from 373 K in optB88-vdW (solid C), and only the favouring of that solid keeps this from counting. How much of it would form wasn't calculated. At 275 °C rev-vdW-DF2 favours solid C after Ir(EtCp)(chd), by 0.83 eV an atom; and IrO2 after O3, by 1.11 eV an atom. The model keeps such atoms on top, for another dose to remove, so a real film may be less pure, or that solid. At 575 °C in r²SCAN+rVV10; 150 °C in optB88-vdW the deposit rises in step with the precursor's dose, though the precursor alone deposits almost nothing. That run has only the shared steps, and may crowd the precursor's own O, N or Si differently, so either result may be false. In the model all sites are alike, and each fragment and top has the best place that was found, so on this face every site can act as the step's edge, and the terraces have no paths of their own. As the precursor lands, a ligand already lets go of much of its hold on the metal, so its binding includes that, and its first barriers aren't those of the whole molecule. Whether a search finds such a form is partly chance, and can make similar precursors' binding differ by over 2 eV. The precursor's carbon has no sink in the model's main runs, so any that stays shuts the face, and limits the growth by assumption. A lack of deposition by the precursor alone, or a window's upper end, is therefore no sign that it's stable. In the other limit, if its carbon can also become graphite with no barrier, which may be too easy, the precursor alone first goes on depositing at 50 °C in rev-vdW-DF2. Only bare C atoms and chains become graphite, so any other fragments can jam the face, and delay that by over 100 K. IrO2 or IrO3 leaves as fast as its vapour pressure in the model allows at 325 and 400 to 650 °C in rev-vdW-DF2; 500 to 650 °C in r²SCAN+rVV10; 325 to 650 °C in optB88-vdW; 75 °C in RPBE. That rate is an upper bound, and the pressure can be several powers of ten off, so any etching, onset or end of growth there is unsure. Growth counts as self-limited at 175 to 400 °C in optB88-vdW, though it's unlimited at a lower temperature. Only thresholds tell the two apart, so it may still rise in step with the dose. Up to 400 °C the film is etched as IrO3 in only some functionals (400 °C in rev-vdW-DF2; 75 to 400 °C in RPBE), so that may be their error. At 75 °C that gas's vapour pressure is about 1e-19 Pa in rev-vdW-DF2, 1e-27 Pa in r²SCAN+rVV10, 1e-20 Pa in optB88-vdW and 1e2 Pa in RPBE.", "rev-vdW-DF2": 448.0, "r²SCAN+rVV10": 648.0, "optB88-vdW": 423.0, "RPBE": 323.0}]}, {"quantity": "the width of the film's window of self-limited growth up to 400 °C, in K (25 for each temperature in it)", "methods_and_checks": ["Our own mean-field simulations of thermal ALD on one face of the film, every 25 °C from 50 to 650 °C, with rate constants from plane-wave DFT: rev-vdW-DF2's structures and vibrations, and each functional's single points. Doses are 10 Pa of the precursor for 2 s and 100 Pa of each co-reactant for 10 s. optB88-vdW is close kin to rev-vdW-DF2, and RPBE has no dispersion, which can give a molecule a false barrier to landing. The model has only the film's own surface and buries free carbon only where a quantity says so, so it can miss the decomposition that ends a real window. It assumes that by-products never return, so that an uphill cycle can run, that a dose of Si or B limits itself, and that just one layer of a compound film can react in a cycle, and mixes freely. It also assumes that H and a co-reactant's own species don't crowd the precursor's, though in DFT's layers they do. Many windows rest on that, so a note gives rev-vdW-DF2's value with shared crowding where it differs. Each cycle has its own list of steps, whose choice can change a carbon-bearing precursor's growth hundreds of times, and decide whether there is any. A full layer can jam, since a step's products need their whole size in it, which can give a false lack of growth. Growth can be very sensitive to those sizes: making one residue 7% smaller cut one cycle's a hundredfold, and giving fragments that differ only in H their own sizes, in place of one, moved some onsets by over 200 K, in several functionals alike. Growth counts as the film's where it's near its composition, the precursor doesn't go on depositing with its residues, and no one foreign solid stays favoured, with over one atom a nm² of its foreign elements on the face, through all the doses (in unlimited growth, the precursor's) of the last cycle, or of most of the last ones where they swing. One usually is after some dose, so a real film may be impure. Growth doesn't count as self-limited where a longer dose of the precursor, or of a co-reactant with Al or Zn, was found to raise the deposit steeply, to several layers. All four functionals put every checked deposition from a halide, a carbonyl or RuO4 too far uphill, by about half of its enthalpy's mean size, so a lack of growth, or etching, may be false even where they agree. This model missed our pass mark against published processes (70% of each outcome right, and temperatures within 50 K, better than guessing their median and 75% in order). So did an earlier version, whose cases guided its changes. It ran at its own doses, on flat faces, and is fitted to no case, but wasn't built blind to any. Growth counted, self-limited or not, at any temperature that the paper tried, unless one foreign solid stayed favoured. The figures are rev-vdW-DF2's. Its new cases are too few for a pass. Of 6 processes that grew the metal, it grew it in 3, but all of those are just old cases with one more dose. In 6 that grew an oxide or a nitride, it grew no metal, but nothing else either. For 7 precursors, its temperatures of decomposition were a mean 219 K from the published ones (42% of the absolute temperature; +162 K with its sign), or 120 K (23%; +40 K) if their carbon can become graphite, against 85 K for guessing their median. Many of the published ones are only upper bounds, and one is disputed. On the old cases, which are no test of the changes, it grew the metal in 19 of the 24 that did (RPBE in 4, and rev-vdW-DF2 in 2 if every adsorbate crowds every other), and wrongly in 3 of the 11 that didn't. It was off by 78 K (16%; +58 K) in 18 lowest reported temperatures of growth, against 47 K for guessing, and by 267 K (50%; +255 K) in 8 of decomposition, or 126 K (24%; +37 K) with graphite, against 86 K. Temperatures outside 50 to 650 °C count as those ends, and without graphite 9 of the 15 precursors didn't decompose below 650 °C. Most of the processes that grew the metal burn the ligands of Ru, Rh or Ir, and none confirms the model's growth from a chloride, or of a silicide or an aluminide. The model also missed our pass mark on published processes for Co, Cu, Ni, Pt, W and four nitrides, with no silicide or aluminide among them. They were listed beforehand, but the model was then changed after runs on closely related cycles, and a few weren't calculated. In rev-vdW-DF2 it grew the metal in 13 of 15 that did (7 if every adsorbate crowds every other, and 4 in RPBE), though two of those were only a Cu precursor's own decomposition. The count stayed at 13 until more of nitrogen's steps were added, which made it 14, but that came after these results had been seen, so the gain is no test. It grew the metal in just 2 of 12 more that had been set aside as poorer tests. It grew a conducting nitride in 2 of 10 that did, and only from 450 °C. Of 28 that gave an oxide, another nitride or nothing, it wrongly grew the conductor in 11 (4 with that crowding), and nothing in 14. With O₂ or O₃ as the only co-reactant, all 12 processes of Co, Cu, Ni and W really gave oxides, but it gave the metal in 7. It was off by a mean 122 K (23% of the absolute temperature; +89 K with its sign) in 11 lowest reported temperatures of growth, most of all on the nitrides, against 79 K for guessing their median. In 11 temperatures of decomposition, many only bounds and none on Cu or Ni, it was off by 264 K (51%; +264 K), or 135 K (26%; +84 K) with graphite, against 66 K. Those figures count as 650 °C the 2 that didn't grow below that, and the 7 that didn't decompose (1 with graphite)."], "members": [{"member": "CH3OH", "note": "At 575 °C in r²SCAN+rVV10 the deposit rises in step with the precursor's dose, though the precursor alone deposits almost nothing. That run has only the shared steps, and may crowd the precursor's own O, N or Si differently, so either result may be false. In the model all sites are alike, and each fragment and top has the best place that was found, so on this face every site can act as the step's edge, and the terraces have no paths of their own. As the precursor lands, a ligand already lets go of much of its hold on the metal, so its binding includes that, and its first barriers aren't those of the whole molecule. Whether a search finds such a form is partly chance, and can make similar precursors' binding differ by over 2 eV. The precursor's carbon has no sink in the model's main runs, so any that stays shuts the face, and limits the growth by assumption. A lack of deposition by the precursor alone, or a window's upper end, is therefore no sign that it's stable. In the other limit, if its carbon can also become graphite with no barrier, which may be too easy, the precursor alone first goes on depositing at 50 °C in rev-vdW-DF2. Only bare C atoms and chains become graphite, so any other fragments can jam the face, and delay that by over 100 K. Growth counts as self-limited at 575 and 625 to 650 °C in rev-vdW-DF2; 500 and 600 to 650 °C in r²SCAN+rVV10; 450 °C in optB88-vdW; 575 to 650 °C in RPBE, though it's unlimited at a lower temperature. Only thresholds tell the two apart, so it may still rise in step with the dose. ", "rev-vdW-DF2": 0.0, "r²SCAN+rVV10": 0.0, "optB88-vdW": 0.0, "RPBE": 0.0}, {"member": "H2", "note": "With shared crowding, 100 K. The precursor's own deposition leaves 275 K of rev-vdW-DF2's window if its carbon can also become graphite with no barrier. At 250 °C rev-vdW-DF2 favours solid C after Ir(EtCp)(chd), by 0.80 eV an atom. The model keeps such atoms on top, for another dose to remove, so a real film may be less pure, or that solid. At 525 to 575 °C in rev-vdW-DF2 the deposit rises in step with the precursor's dose, though the precursor alone deposits almost nothing. That run has only the shared steps, and may crowd the precursor's own O, N or Si differently, so either result may be false. In the model all sites are alike, and each fragment and top has the best place that was found, so on this face every site can act as the step's edge, and the terraces have no paths of their own. As the precursor lands, a ligand already lets go of much of its hold on the metal, so its binding includes that, and its first barriers aren't those of the whole molecule. Whether a search finds such a form is partly chance, and can make similar precursors' binding differ by over 2 eV. The precursor's carbon has no sink in the model's main runs, so any that stays shuts the face, and limits the growth by assumption. A lack of deposition by the precursor alone, or a window's upper end, is therefore no sign that it's stable. In the other limit, if its carbon can also become graphite with no barrier, which may be too easy, the precursor alone first goes on depositing at 50 °C in rev-vdW-DF2. Only bare C atoms and chains become graphite, so any other fragments can jam the face, and delay that by over 100 K. Growth counts as self-limited at 75 to 500 °C in rev-vdW-DF2; 175 to 400 °C in optB88-vdW; 450 to 650 °C in RPBE, though it's unlimited at a lower temperature. Only thresholds tell the two apart, so it may still rise in step with the dose. ", "rev-vdW-DF2": 300.0, "r²SCAN+rVV10": 100.0, "optB88-vdW": 175.0, "RPBE": 0.0}, {"member": "H2O", "note": "With shared crowding, 25 K. The precursor's own deposition leaves 25 K of rev-vdW-DF2's window if its carbon can also become graphite with no barrier. At 400 °C rev-vdW-DF2 favours solid C after Ir(EtCp)(chd), by 0.76 eV an atom. The model keeps such atoms on top, for another dose to remove, so a real film may be less pure, or that solid. In the model all sites are alike, and each fragment and top has the best place that was found, so on this face every site can act as the step's edge, and the terraces have no paths of their own. As the precursor lands, a ligand already lets go of much of its hold on the metal, so its binding includes that, and its first barriers aren't those of the whole molecule. Whether a search finds such a form is partly chance, and can make similar precursors' binding differ by over 2 eV. The precursor's carbon has no sink in the model's main runs, so any that stays shuts the face, and limits the growth by assumption. A lack of deposition by the precursor alone, or a window's upper end, is therefore no sign that it's stable. In the other limit, if its carbon can also become graphite with no barrier, which may be too easy, the precursor alone first goes on depositing at 50 °C in rev-vdW-DF2. Only bare C atoms and chains become graphite, so any other fragments can jam the face, and delay that by over 100 K. Growth counts as self-limited at 400 to 425 and 575 to 650 °C in rev-vdW-DF2; 175 to 300 °C in optB88-vdW; 325 to 350 and 575 to 650 °C in RPBE, though it's unlimited at a lower temperature. Only thresholds tell the two apart, so it may still rise in step with the dose. At 175 °C in optB88-vdW the cycles don't settle, but swing, and their mean is given. Such swings need the model's uniform layer, and may not be real.", "rev-vdW-DF2": 50.0, "r²SCAN+rVV10": 0.0, "optB88-vdW": 75.0, "RPBE": 50.0}, {"member": "HCOOH", "note": "At 550 to 600 °C in rev-vdW-DF2 the deposit rises in step with the precursor's dose, though the precursor alone deposits almost nothing. That run has only the shared steps, and may crowd the precursor's own O, N or Si differently, so either result may be false. In the model all sites are alike, and each fragment and top has the best place that was found, so on this face every site can act as the step's edge, and the terraces have no paths of their own. As the precursor lands, a ligand already lets go of much of its hold on the metal, so its binding includes that, and its first barriers aren't those of the whole molecule. Whether a search finds such a form is partly chance, and can make similar precursors' binding differ by over 2 eV. The precursor's carbon has no sink in the model's main runs, so any that stays shuts the face, and limits the growth by assumption. A lack of deposition by the precursor alone, or a window's upper end, is therefore no sign that it's stable. In the other limit, if its carbon can also become graphite with no barrier, which may be too easy, the precursor alone first goes on depositing at 50 °C in rev-vdW-DF2. Only bare C atoms and chains become graphite, so any other fragments can jam the face, and delay that by over 100 K. Growth counts as self-limited at 75, 350 to 375 and 450 to 525 °C in rev-vdW-DF2; 150 to 200 °C in optB88-vdW; 325 to 350, 450 and 500 to 650 °C in RPBE, though it's unlimited at a lower temperature. Only thresholds tell the two apart, so it may still rise in step with the dose. ", "rev-vdW-DF2": 0.0, "r²SCAN+rVV10": 0.0, "optB88-vdW": 0.0, "RPBE": 0.0}, {"member": "N2H4", "note": "With shared crowding, 0 K. The precursor's own deposition leaves 25 K of rev-vdW-DF2's window if its carbon can also become graphite with no barrier. At 400 °C rev-vdW-DF2 favours solid C after Ir(EtCp)(chd), by 0.82 eV an atom. The model keeps such atoms on top, for another dose to remove, so a real film may be less pure, or that solid. At 525 to 575 °C in rev-vdW-DF2 the deposit rises in step with the precursor's dose, though the precursor alone deposits almost nothing. That run has only the shared steps, and may crowd the precursor's own O, N or Si differently, so either result may be false. In the model all sites are alike, and each fragment and top has the best place that was found, so on this face every site can act as the step's edge, and the terraces have no paths of their own. As the precursor lands, a ligand already lets go of much of its hold on the metal, so its binding includes that, and its first barriers aren't those of the whole molecule. Whether a search finds such a form is partly chance, and can make similar precursors' binding differ by over 2 eV. The precursor's carbon has no sink in the model's main runs, so any that stays shuts the face, and limits the growth by assumption. A lack of deposition by the precursor alone, or a window's upper end, is therefore no sign that it's stable. In the other limit, if its carbon can also become graphite with no barrier, which may be too easy, the precursor alone first goes on depositing at 50 °C in rev-vdW-DF2. Only bare C atoms and chains become graphite, so any other fragments can jam the face, and delay that by over 100 K. Growth counts as self-limited at 200 to 500 °C in rev-vdW-DF2; 150 to 400 °C in optB88-vdW; 325 to 350 and 475 to 650 °C in RPBE, though it's unlimited at a lower temperature. Only thresholds tell the two apart, so it may still rise in step with the dose.", "rev-vdW-DF2": 50.0, "r²SCAN+rVV10": 25.0, "optB88-vdW": 25.0, "RPBE": 50.0}, {"member": "NH3", "note": "With shared crowding, 0 K. The precursor's own deposition leaves 0 K of rev-vdW-DF2's window if its carbon can also become graphite with no barrier. At 400 °C rev-vdW-DF2 favours solid C after Ir(EtCp)(chd), by 0.79 eV an atom. The model keeps such atoms on top, for another dose to remove, so a real film may be less pure, or that solid. At 525 to 575 °C in rev-vdW-DF2 the deposit rises in step with the precursor's dose, though the precursor alone deposits almost nothing. That run has only the shared steps, and may crowd the precursor's own O, N or Si differently, so either result may be false. In the model all sites are alike, and each fragment and top has the best place that was found, so on this face every site can act as the step's edge, and the terraces have no paths of their own. As the precursor lands, a ligand already lets go of much of its hold on the metal, so its binding includes that, and its first barriers aren't those of the whole molecule. Whether a search finds such a form is partly chance, and can make similar precursors' binding differ by over 2 eV. The precursor's carbon has no sink in the model's main runs, so any that stays shuts the face, and limits the growth by assumption. A lack of deposition by the precursor alone, or a window's upper end, is therefore no sign that it's stable. In the other limit, if its carbon can also become graphite with no barrier, which may be too easy, the precursor alone first goes on depositing at 50 °C in rev-vdW-DF2. Only bare C atoms and chains become graphite, so any other fragments can jam the face, and delay that by over 100 K. Growth counts as self-limited at 150 to 350 °C in optB88-vdW; 325 to 350 and 475 to 650 °C in RPBE, though it's unlimited at a lower temperature. Only thresholds tell the two apart, so it may still rise in step with the dose.", "rev-vdW-DF2": 25.0, "r²SCAN+rVV10": 0.0, "optB88-vdW": 0.0, "RPBE": 50.0}, {"member": "O2", "note": "In the model all sites are alike, and each fragment and top has the best place that was found, so on this face every site can act as the step's edge, and the terraces have no paths of their own. As the precursor lands, a ligand already lets go of much of its hold on the metal, so its binding includes that, and its first barriers aren't those of the whole molecule. Whether a search finds such a form is partly chance, and can make similar precursors' binding differ by over 2 eV. The precursor's carbon has no sink in the model's main runs, so any that stays shuts the face, and limits the growth by assumption. A lack of deposition by the precursor alone, or a window's upper end, is therefore no sign that it's stable. In the other limit, if its carbon can also become graphite with no barrier, which may be too easy, the precursor alone first goes on depositing at 50 °C in rev-vdW-DF2. Only bare C atoms and chains become graphite, so any other fragments can jam the face, and delay that by over 100 K. IrO2 or IrO3 leaves as fast as its vapour pressure in the model allows at 325 to 650 °C in rev-vdW-DF2; 500 to 650 °C in r²SCAN+rVV10; 325 to 650 °C in optB88-vdW. That rate is an upper bound, and the pressure can be several powers of ten off, so any etching, onset or end of growth there is unsure. Growth counts as self-limited at 175 to 300 °C in optB88-vdW, though it's unlimited at a lower temperature. Only thresholds tell the two apart, so it may still rise in step with the dose. Up to 400 °C the film is etched as IrO3 in only some functionals (375 to 400 °C in rev-vdW-DF2; 400 °C in optB88-vdW; 225 to 400 °C in RPBE), so that may be their error. At 225 °C that gas's vapour pressure is about 1e-9 Pa in rev-vdW-DF2, 1e-16 Pa in r²SCAN+rVV10, 1e-10 Pa in optB88-vdW and 1e5 Pa in RPBE. In rev-vdW-DF2 at 125 to 475 °C the cycles leave over 1.5 units of adsorbed oxide on each nm². It's crowded by its footprint, a rough rule on which the growth can depend strongly.", "rev-vdW-DF2": 0.0, "r²SCAN+rVV10": 25.0, "optB88-vdW": 0.0, "RPBE": 50.0}, {"member": "O2 and then H2", "note": "With shared crowding, 150 K. The precursor's own deposition leaves 200 K of rev-vdW-DF2's window if its carbon can also become graphite with no barrier. At 275 °C rev-vdW-DF2 favours solid C after Ir(EtCp)(chd), by 0.83 eV an atom; and IrO2 after O2, by 0.44 eV an atom. The model keeps such atoms on top, for another dose to remove, so a real film may be less pure, or that solid. At 575 °C in r²SCAN+rVV10; 150 °C in optB88-vdW the deposit rises in step with the precursor's dose, though the precursor alone deposits almost nothing. That run has only the shared steps, and may crowd the precursor's own O, N or Si differently, so either result may be false. In the model all sites are alike, and each fragment and top has the best place that was found, so on this face every site can act as the step's edge, and the terraces have no paths of their own. As the precursor lands, a ligand already lets go of much of its hold on the metal, so its binding includes that, and its first barriers aren't those of the whole molecule. Whether a search finds such a form is partly chance, and can make similar precursors' binding differ by over 2 eV. The precursor's carbon has no sink in the model's main runs, so any that stays shuts the face, and limits the growth by assumption. A lack of deposition by the precursor alone, or a window's upper end, is therefore no sign that it's stable. In the other limit, if its carbon can also become graphite with no barrier, which may be too easy, the precursor alone first goes on depositing at 50 °C in rev-vdW-DF2. Only bare C atoms and chains become graphite, so any other fragments can jam the face, and delay that by over 100 K. IrO2 or IrO3 leaves as fast as its vapour pressure in the model allows at 325 to 650 °C in rev-vdW-DF2; 500 to 650 °C in r²SCAN+rVV10; 325 to 650 °C in optB88-vdW. That rate is an upper bound, and the pressure can be several powers of ten off, so any etching, onset or end of growth there is unsure. Growth counts as self-limited at 75 and 175 to 375 °C in rev-vdW-DF2; 175 to 400 °C in optB88-vdW, though it's unlimited at a lower temperature. Only thresholds tell the two apart, so it may still rise in step with the dose. Up to 400 °C the film is etched as IrO3 in only some functionals (400 °C in rev-vdW-DF2; 225 to 400 °C in RPBE), so that may be their error. At 225 °C that gas's vapour pressure is about 1e-9 Pa in rev-vdW-DF2, 1e-16 Pa in r²SCAN+rVV10, 1e-10 Pa in optB88-vdW and 1e5 Pa in RPBE.", "rev-vdW-DF2": 225.0, "r²SCAN+rVV10": 100.0, "optB88-vdW": 225.0, "RPBE": 75.0}, {"member": "O3", "note": "In the model all sites are alike, and each fragment and top has the best place that was found, so on this face every site can act as the step's edge, and the terraces have no paths of their own. As the precursor lands, a ligand already lets go of much of its hold on the metal, so its binding includes that, and its first barriers aren't those of the whole molecule. Whether a search finds such a form is partly chance, and can make similar precursors' binding differ by over 2 eV. The precursor's carbon has no sink in the model's main runs, so any that stays shuts the face, and limits the growth by assumption. A lack of deposition by the precursor alone, or a window's upper end, is therefore no sign that it's stable. In the other limit, if its carbon can also become graphite with no barrier, which may be too easy, the precursor alone first goes on depositing at 50 °C in rev-vdW-DF2. Only bare C atoms and chains become graphite, so any other fragments can jam the face, and delay that by over 100 K. IrO2 or IrO3 leaves as fast as its vapour pressure in the model allows at 325 and 400 to 650 °C in rev-vdW-DF2; 500 to 650 °C in r²SCAN+rVV10; 325 to 650 °C in optB88-vdW; 75 °C in RPBE. That rate is an upper bound, and the pressure can be several powers of ten off, so any etching, onset or end of growth there is unsure. At 200 °C in optB88-vdW the cycles don't settle, but swing, and their mean is given. Such swings need the model's uniform layer, and may not be real. Up to 400 °C the film is etched as IrO3 in only some functionals (400 °C in rev-vdW-DF2; 400 °C in optB88-vdW; 50 to 400 °C in RPBE), so that may be their error. At 50 °C that gas's vapour pressure is about 1e-21 Pa in rev-vdW-DF2, 1e-30 Pa in r²SCAN+rVV10, 1e-22 Pa in optB88-vdW and 1e2 Pa in RPBE. In rev-vdW-DF2 at 50 to 100 and 175 to 475 °C the cycles leave over 1.5 units of adsorbed oxide on each nm². It's crowded by its footprint, a rough rule on which the growth can depend strongly. Near or below the simulated amounts of O*, DFT's layers rebuild the face or react, so their saturation is unsure, and a real face may go on reacting.", "rev-vdW-DF2": 0.0, "r²SCAN+rVV10": 25.0, "optB88-vdW": 0.0, "RPBE": 0.0}, {"member": "O3 and then H2", "note": "With shared crowding, 125 K. At 275 °C rev-vdW-DF2 favours solid C after Ir(EtCp)(chd), by 0.83 eV an atom; and IrO2 after O3, by 1.11 eV an atom. The model keeps such atoms on top, for another dose to remove, so a real film may be less pure, or that solid. At 575 °C in r²SCAN+rVV10; 150 °C in optB88-vdW the deposit rises in step with the precursor's dose, though the precursor alone deposits almost nothing. That run has only the shared steps, and may crowd the precursor's own O, N or Si differently, so either result may be false. In the model all sites are alike, and each fragment and top has the best place that was found, so on this face every site can act as the step's edge, and the terraces have no paths of their own. As the precursor lands, a ligand already lets go of much of its hold on the metal, so its binding includes that, and its first barriers aren't those of the whole molecule. Whether a search finds such a form is partly chance, and can make similar precursors' binding differ by over 2 eV. The precursor's carbon has no sink in the model's main runs, so any that stays shuts the face, and limits the growth by assumption. A lack of deposition by the precursor alone, or a window's upper end, is therefore no sign that it's stable. In the other limit, if its carbon can also become graphite with no barrier, which may be too easy, the precursor alone first goes on depositing at 50 °C in rev-vdW-DF2. Only bare C atoms and chains become graphite, so any other fragments can jam the face, and delay that by over 100 K. IrO2 or IrO3 leaves as fast as its vapour pressure in the model allows at 325 and 400 to 650 °C in rev-vdW-DF2; 500 to 650 °C in r²SCAN+rVV10; 325 to 650 °C in optB88-vdW; 75 °C in RPBE. That rate is an upper bound, and the pressure can be several powers of ten off, so any etching, onset or end of growth there is unsure. Growth counts as self-limited at 175 to 400 °C in optB88-vdW, though it's unlimited at a lower temperature. Only thresholds tell the two apart, so it may still rise in step with the dose. Up to 400 °C the film is etched as IrO3 in only some functionals (400 °C in rev-vdW-DF2; 75 to 400 °C in RPBE), so that may be their error. At 75 °C that gas's vapour pressure is about 1e-19 Pa in rev-vdW-DF2, 1e-27 Pa in r²SCAN+rVV10, 1e-20 Pa in optB88-vdW and 1e2 Pa in RPBE.", "rev-vdW-DF2": 225.0, "r²SCAN+rVV10": 50.0, "optB88-vdW": 250.0, "RPBE": 0.0}], "agreement": {"margin": 25.0, "all methods but RPBE": {"on_each_member's_sign": {"agree": 3, "disagree": 0, "too_close_to_tell": 7}, "on_each_pair's_order": {"agree": 18, "disagree": 2, "too_close_to_tell": 25}}, "all methods": {"on_each_member's_sign": {"agree": 1, "disagree": 0, "too_close_to_tell": 9}, "on_each_pair's_order": {"agree": 3, "disagree": 10, "too_close_to_tell": 32}}, "r²SCAN+rVV10 against rev-vdW-DF2": {"on_each_member's_sign": {"agree": 3, "disagree": 0, "too_close_to_tell": 7}, "on_each_pair's_order": {"agree": 19, "disagree": 0, "too_close_to_tell": 26}, "mean_difference": -55.0, "mean_absolute_difference_as_percent_of_the_mean_size": 74.3, "mean_absolute_difference_in_changes_between_members_as_percent_of_their_mean_size": 75.3}, "optB88-vdW against rev-vdW-DF2": {"on_each_member's_sign": {"agree": 4, "disagree": 0, "too_close_to_tell": 6}, "on_each_pair's_order": {"agree": 25, "disagree": 2, "too_close_to_tell": 18}, "mean_difference": -12.5, "mean_absolute_difference_as_percent_of_the_mean_size": 25.7, "mean_absolute_difference_in_changes_between_members_as_percent_of_their_mean_size": 32.7}, "RPBE against rev-vdW-DF2": {"on_each_member's_sign": {"agree": 3, "disagree": 0, "too_close_to_tell": 7}, "on_each_pair's_order": {"agree": 9, "disagree": 9, "too_close_to_tell": 27}, "mean_difference": -60.0, "mean_absolute_difference_as_percent_of_the_mean_size": 85.7, "mean_absolute_difference_in_changes_between_members_as_percent_of_their_mean_size": 101.3}}}]}